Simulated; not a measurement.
{"formula": "Fr4AgBr3", "space_group": "Cmmm", "property": "relaxed structure and formation energy", "method": {"name": "r²SCAN+rVV10", "program": "dft", "known_error": "On compounds with a large volume per atom in our tests, it missed measured formation enthalpies by 0.06 eV per atom and volumes by 1.7% on average."}, "notes": ["A learned potential took the relaxation's first steps, and DFT finished it. No distortion of lower symmetry was looked for, except any that an order of spins or orbitals brings, so the crystal may be unstable against one.", "The values with spin–orbit coupling rest on a further run, with no atom moved. All the others leave it out.", "The hull is built from a list of measured and predicted phases of these elements, in the same method. Most of those were relaxed by a learned potential and then loosely by DFT, which in a few left the potential's cell as it was.", "A label such as Fr1 counts that element's sites, in the structure's order.", "The formation energy is relative to bcc Fr (a calculated form, as the solid has never been made), fcc Ag and solid Br₂.", "Our list of phases has no other structure of this formula, so none was compared.", "Nearly all the compounds of Fr from which the hull is built are copies of like elements' compounds, so a missing competing phase is likelier than usual.", "Francium has no stable isotope, so this crystal is radioactive.", "r²SCAN+rVV10 puts Cu's and Ag's filled d levels too high, so such a compound's gap is typically 1 to 2 eV too narrow, and can close."], "structure": {"cell": {"a": 10.51, "b": 14.806, "c": 5.223}, "sites": [["Fr", "4g", 0.2449, 0, 0], ["Fr", "4j", 0, 0.2482, 0.5], ["Ag", "2c", 0.5, 0, 0.5], ["Br", "2d", 0, 0, 0.5], ["Br", "4e", 0.25, 0.25, 0]], "relaxed_in": "r²SCAN+rVV10", "before_relaxation": {"source": "a guess, made by putting other elements into another crystal's structure, with its cell estimated from like compounds, by learned potentials and a fit to DFT's volumes", "space_group": "Cmmm", "cell": {"a": 10.623, "b": 15.026, "c": 5.289}, "sites": [["Fr", "4g", 0.2483, 0, 0], ["Fr", "4j", 0, 0.2482, 0.5], ["Ag", "2c", 0.5, 0, 0.5], ["Br", "2d", 0, 0, 0.5], ["Br", "4e", 0.25, 0.25, 0]]}}, "values": {"formation_energy_eV_per_atom": -1.38, "energy_above_hull_meV_per_atom": 115, "band_gap_eV": 2.07, "gap_is_direct": false, "least_direct_gap_eV": 2.38, "density_g_per_cm3": 5.07, "volume_Å3_per_atom": 50.8, "magnetic_order": "none", "formation_energy_with_spin_orbit_eV_per_atom": -1.381, "band_gap_with_spin_orbit_eV": 2.05, "least_direct_gap_with_spin_orbit_eV": 2.35, "dimensions_of_bonding": 3, "is_polar": false, "nearest_neighbours_Å": {"Fr–Br": 3.67, "Fr–Ag": 3.73}, "neighbours": {"Fr1": "4 Br (2 at 3.67 and 2 at 3.70 Å) and 2 Ag at 3.74 Å [FrBr₄, with angles of 91 and 178°]", "Fr2": "5 Br (1 at 3.68 and 4 at 3.70 Å) and 1 Ag at 3.73 Å", "Ag": "6 Fr (2 at 3.73 and 4 at 3.74 Å) [octahedron]", "Br1": "6 Fr (4 at 3.67 and 2 at 3.68 Å)", "Br2": "6 Fr at 3.70 Å"}, "lowest_mixture_of_other_formulas": [{"formula": "FrBr", "space_group": "Pm-3m", "share_of_atoms": 0.75, "formation_energy_eV_per_atom": -1.992, "structure_is_by_analogy": true}, {"formula": "Ag", "share_of_atoms": 0.125}, {"formula": "Fr", "share_of_atoms": 0.125}], "energy_above_that_mixture_meV_per_atom": 115}, "notes_on_the_results": {"notes": ["The relaxed crystal is itself among the listed phases, one built by analogy with a form of Cs₄AgBr₃.", "No moments survive from a start with parallel spins.", "The band gap is indirect, from the zone-boundary point k = (0.5, 0.5, 0.5) to the zone-boundary point k = (0.5, 0.5, 0). The least direct gap lies at the zone-boundary point k = (0.5, 0.5, 0.5). Here k is in the reciprocal axes of the conventional cell."]}, "run_times": {"relaxation_and_ground_state": ["The learned potential PET-MAD, first guess at the structure, which DFT may not use (8 atoms): 16 s on 4 vCPUs (AMD EPYC).", "r²SCAN+rVV10 single point, 2 runs (8 atoms): 26 s (16 k-points) and 58 s (32 k-points, spin-polarised) on 4 vCPUs (Intel Xeon).", "r²SCAN+rVV10 relaxation (8 atoms, 32 k-points, 12 steps): 4.3 min on 4 vCPUs (Intel Xeon).", "r²SCAN+rVV10 relaxation (8 atoms, 96 k-points, 2 steps): 31 s on 16 vCPUs (Intel Xeon).", "r²SCAN+rVV10 single point with band energies, 2 runs (8 atoms, 32 k-points): 12 s (bands at 44 k-points) and 15 s (bands at 54 k-points) on 16 vCPUs (Intel Xeon).", "r²SCAN+rVV10 single point with band energies (8 atoms, 32 k-points, bands at 11 k-points): 47 s on 4 vCPUs (Intel Xeon).", "r²SCAN+rVV10+SOC single point with band energies (8 atoms, 16 k-points, bands at 9 k-points): 57 s on 16 vCPUs (Intel Xeon).", "Together these used 58 vCPU-minutes."]}}